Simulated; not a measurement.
{"material": "P4/nmm SmSF(001) on Cmcm La₃TaO₇(100)", "family": "junctions of semiconductors and insulators", "design": {"substrate": "La3TaO7", "film": "SmSF", "fit": 1}, "method": "One abrupt interface between two stoichiometric slabs in vacuum, at 0 K, with the film strained to the substrate. Indices are on the axes of each space group's standard setting. Each crystal was relaxed beforehand in r²SCAN+rVV10 in VASP. The learned potential PET-MAD ranked its faces and endings, and with D3 chose the arrangement, and but for magnetic metals and some other magnets set the film's thinning and inner displacements and each slab's far face, which DFT holds as they are. r²SCAN+rVV10 in our DFT code (PAW, 480 eV, dipole correction) relaxed up to 6 Å on each side of the interface, and the same atoms of each slab alone, for up to three pairs of endings. The values are those of the pair with the highest work of separation less the cost of its two cuts, which is the potential's less what the bare slabs gain in DFT. Band edges are those of the unstrained bulk crystals in HSE06, plus any spin–orbit shift from r²SCAN in VASP, lined up by the atoms' potentials in each slab's middle, and followed to the interface along any field there.", "check_against_measurements": {"summary": "The valence offsets were compared with published measurements on 103 pairs, whatever face was measured, and the conduction offsets on 40, many of them derived from measured gaps. They were 0.91 and 0.93 eV off (root mean square). Half of the valence offsets were within 0.38 eV, but 19 missed by over 1 eV, and the worst by 3.9 eV. Sorted afterwards, those with a face that is said to be made neutral by a partly filled plane, or with a warning of a field, did no better than predicting no change, and those with a gap of over 6 eV were about 1.2 eV off. The work and the dipole are unchecked. About a fifth of the library was added after this comparison: most of its magnets, ordered alloys and semimetals, every crystal of over 24 atoms, and those with Pr, Nd or a noble gas.", "properties": {"valence offset": {"bar": "missed, with a mean error in a change of 0.92 eV, against a bar of 0.35 and 1.76 for predicting no change", "least_change_taken_as_resolved": "0.95 eV"}, "conduction offset": {"bar": "missed, with a mean error in a change of 0.70 eV, against a bar of 0.35 and 1.42 for predicting no change", "least_change_taken_as_resolved": "0.95 eV"}}}, "known_limit": "Where our DFT code holds a lanthanide's 4f shell in the core, it uses pslibrary's PAW files with an added f projector. That projector was set by agreement with VASP, so a repeat in VASP isn't wholly independent.", "warnings": ["The 4f electrons of Sm are held in the core, as for a trivalent atom, by pslibrary's PAW files with an added f projector that was set by agreement with VASP.", "Nothing tests how far the two crystals would react in time, or whether this interface could be grown. Other faces, endings or oxygen contents can give very different values."], "caution": "Some of these results are doubtful; see the notes after them.", "substrate": {"formula": "La3TaO7", "space_group": "Cmcm", "lattice_lengths_A": [11.17, 7.529, 7.749], "face": "(100)", "cells_in_the_ending": 1, "outer_planes_before_relaxing": "La₂, O₆ at 1.1 Å, La₂Ta₂O₂ at 2.5 Å", "on_the_relaxed_bare_face": "each element's outermost atom lies at a depth of 0.0 Å for La, 0.5 Å for O and 2.4 Å for Ta", "hse06_gap_eV": 4.93, "r2scan_rvv10_gap_without_spin_orbit_coupling_eV": 3.94, "spin_orbit_coupling_included": true, "bare_ionisation_energy_eV": 3.99, "bare_electron_affinity_eV": -0.94}, "film": {"formula": "SmSF", "space_group": "P4/nmm", "lattice_lengths_A": [3.866, 3.866, 6.854], "face": "(001)", "cells_in_the_ending": 1, "outer_planes_before_relaxing": "S, Sm at 0.9 Å, F₂ at 2.4 Å", "on_the_relaxed_bare_face": "each element's outermost atom lies at a depth of 0.0 Å for S, 1.0 Å for Sm and 2.5 Å for F", "note": "The lattice lengths are the unstrained crystal's, and the bare levels the strained film's.", "hse06_gap_eV": 2.04, "r2scan_rvv10_gap_without_spin_orbit_coupling_eV": 1.6, "spin_orbit_coupling_included": true, "bare_ionisation_energy_eV": 7.15, "bare_electron_affinity_eV": 5.11}, "fit": "4 cells of SmSF(001) on 1 of La₃TaO₇(100), with [010] along [010], in 58.3 Å² and 160 atoms; the film is strained by +0.2% and −2.6% in the plane and +1.3% along its normal", "values": {"valence_offset_eV": -1.4, "conduction_offset_eV": -4.29, "work_of_separation_J_per_m2": 0.41, "shortest_distance_across_A": 3.37, "interface_dipole_eV": 1.76, "alignment": "staggered (type II), with the lower conduction edge in SmSF and the higher valence edge in La₃TaO₇"}, "standard_errors": {"valence_offset_eV": 0.2, "conduction_offset_eV": 0.2, "interface_dipole_eV": 0.2}, "definitions": {"valence_offset_eV": "The film's valence edge less the substrate's.", "conduction_offset_eV": "The film's conduction edge less the substrate's.", "work_of_separation_J_per_m2": "The energy to part the interface into two relaxed slabs, with the film still strained.", "shortest_distance_across_A": "The shortest distance between an atom of the substrate and one of the film.", "interface_dipole_eV": "How far joining raises the film's levels against the substrate's, from where a common vacuum level puts them.", "standard_errors": "Rough allowances for tied endings, a field in a slab, charge in r²SCAN's bands or a semimetal's gap on the k-mesh. They aren't statistical, and leave out the method's own error."}, "search": ["the learned potential PET-MAD, with D3's dispersion, relaxed 32 placings, and has a work of separation of 0.78 J/m² for this one", "La₃TaO₇ ends, before relaxing and in one cell of its face, in La₂, O₆ at 1.1 Å, La₂Ta₂O₂ at 2.5 Å", "SmSF ends, before relaxing and in one cell of its face, in S, Sm at 0.9 Å, F₂ at 2.4 Å", "the potential has no spin, and was given Y in place of Sm"], "other_endings": [], "bonding": "shortest distance across 3.37 Å (S–La, the film's atom first); contacts within 1.17 times their covalent radii and 0.7 Å of both atoms' shortest: S–La 6.9 per nm² at 3.37–3.41 Å, Sm–La 3.4 per nm² at 4.00 Å", "structure": {"cell_A": [[7.529, 0.0, 0.0], [0.0, 7.749, 0.0], [0.0, 0.0, 56.0]], "symbols": "La La O O O O O O La La Ta Ta O O O O O O O O La La La La O O O O O O La La Ta Ta O O O O O O O O La La La La O O O O O O La La Ta Ta O O O O O O O O La La La La O O O O O O La La Ta Ta O O O O O O O O La La S Sm F F Sm S S Sm F F Sm S S Sm F F Sm S S Sm F F Sm S S Sm F F Sm S S Sm F F Sm S S Sm F F Sm S S Sm F F Sm S S Sm F F Sm S S Sm F F Sm S S Sm F F Sm S S Sm F F Sm S", "substrate_atoms": 88, "positions_from_the_learned_potential_A": [[1.25, 5.81, 6.68], [6.27, 1.94, 6.69], [3.27, 5.81, 7.29], [4.25, 1.94, 7.28], [1.34, 3.71, 7.58], [1.35, 0.16, 7.58], [6.18, 4.04, 7.58], [6.18, 7.59, 7.57], [3.77, 7.75, 8.66], [3.76, 3.87, 8.66], [0.0, 0.0, 9.04], [7.53, 3.87, 9.04], [7.05, 1.94, 9.02], [0.47, 5.81, 9.01], [6.13, 4.15, 10.36], [6.13, 7.47, 10.36], [1.41, 3.6, 10.36], [1.4, 0.28, 10.36], [3.92, 1.94, 10.22], [3.61, 5.81, 10.23], [5.93, 1.94, 11.44], [1.6, 5.81, 11.45], [5.27, 5.81, 11.93], [2.26, 1.94, 11.93], [7.34, 5.81, 13.02], [0.19, 1.94, 13.02], [5.16, 3.61, 13.08], [5.16, 0.27, 13.08], [2.37, 4.14, 13.08], [2.37, 7.48, 13.08], [0.0, 0.0, 14.47], [0.0, 3.87, 14.47], [3.76, 0.0, 14.47], [3.76, 3.87, 14.47], [3.28, 1.94, 14.47], [4.25, 5.81, 14.47], [2.37, 4.14, 15.86], [2.37, 7.48, 15.86], [5.16, 3.61, 15.86], [5.16, 0.27, 15.86], [0.19, 1.94, 15.92], [7.34, 5.81, 15.92], [2.26, 1.94, 17.0], [5.27, 5.81, 17.0], [1.51, 5.81, 17.52], [6.02, 1.94, 17.52], [3.57, 5.81, 18.6], [3.96, 1.94, 18.6], [1.4, 3.61, 18.66], [1.4, 0.27, 18.66], [6.13, 4.14, 18.66], [6.13, 7.48, 18.66], [3.76, 0.0, 20.05], [3.76, 3.87, 20.05], [0.0, 0.0, 20.05], [0.0, 3.87, 20.05], [7.04, 1.94, 20.05], [0.49, 5.81, 20.05], [6.13, 4.14, 21.44], [6.13, 7.48, 21.44], [1.4, 3.61, 21.44], [1.4, 0.27, 21.44], [3.96, 1.94, 21.5], [3.57, 5.81, 21.5], [6.02, 1.94, 22.59], [1.51, 5.81, 22.59], [5.34, 5.85, 23.11], [2.19, 1.97, 23.12], [7.36, 5.88, 24.3], [0.17, 2.0, 24.3], [4.82, 3.56, 23.83], [5.3, 0.29, 24.31], [2.22, 4.17, 24.32], [2.7, 7.43, 23.83], [7.22, 0.18, 25.93], [0.31, 4.06, 25.94], [3.69, 7.65, 25.47], [3.84, 3.78, 25.47], [3.3, 1.88, 25.48], [4.23, 5.76, 25.47], [2.64, 3.96, 27.05], [2.15, 7.55, 26.62], [5.38, 3.67, 26.62], [4.89, 0.08, 27.05], [0.46, 2.01, 27.31], [7.07, 5.88, 27.31], [2.47, 1.77, 27.88], [5.06, 5.64, 27.88], [0.0, 5.63, 49.32], [1.88, 7.57, 48.37], [0.01, 7.57, 46.86], [1.89, 5.63, 46.82], [7.53, 5.63, 45.3], [1.88, 7.56, 44.48], [0.0, 5.63, 42.44], [1.88, 7.57, 41.56], [0.0, 7.56, 40.0], [1.88, 5.63, 39.96], [0.0, 5.63, 38.41], [1.88, 7.56, 37.53], [0.0, 5.63, 35.49], [1.87, 7.57, 34.73], [0.01, 7.57, 33.1], [1.86, 5.64, 33.08], [7.52, 5.63, 31.59], [1.92, 7.62, 30.6], [3.77, 5.63, 49.32], [5.65, 7.57, 48.37], [3.77, 7.57, 46.86], [5.65, 5.63, 46.82], [3.76, 5.63, 45.3], [5.65, 7.56, 44.48], [3.77, 5.63, 42.44], [5.65, 7.57, 41.56], [3.77, 7.56, 40.0], [5.65, 5.63, 39.96], [3.77, 5.63, 38.41], [5.65, 7.56, 37.53], [3.77, 5.63, 35.49], [5.66, 7.56, 34.73], [3.76, 7.57, 33.15], [5.67, 5.63, 33.12], [3.76, 5.63, 31.73], [5.61, 7.52, 30.63], [0.0, 1.76, 49.32], [1.88, 3.69, 48.37], [0.01, 3.69, 46.86], [1.89, 1.75, 46.82], [7.53, 1.75, 45.3], [1.88, 3.69, 44.48], [0.0, 1.76, 42.44], [1.88, 3.69, 41.56], [0.0, 3.69, 40.0], [1.88, 1.75, 39.96], [0.0, 1.75, 38.41], [1.88, 3.69, 37.53], [0.0, 1.76, 35.49], [1.87, 3.69, 34.73], [7.53, 3.69, 33.1], [1.87, 1.76, 33.11], [0.01, 1.76, 31.59], [1.92, 3.65, 30.63], [3.77, 1.76, 49.32], [5.65, 3.69, 48.37], [3.77, 3.69, 46.86], [5.65, 1.75, 46.82], [3.76, 1.75, 45.3], [5.65, 3.69, 44.48], [3.77, 1.76, 42.44], [5.65, 3.69, 41.56], [3.77, 3.69, 40.0], [5.65, 1.75, 39.96], [3.77, 1.75, 38.41], [5.65, 3.69, 37.53], [3.77, 1.76, 35.49], [5.66, 3.7, 34.73], [3.77, 3.69, 33.15], [5.67, 1.77, 33.08], [3.77, 1.76, 31.73], [5.61, 3.75, 30.61]], "relaxed_positions_A": [[1.25, 5.81, 6.68], [6.27, 1.94, 6.69], [3.27, 5.81, 7.29], [4.25, 1.94, 7.28], [1.34, 3.71, 7.58], [1.35, 0.16, 7.58], [6.18, 4.04, 7.58], [6.18, 7.59, 7.57], [3.77, 7.75, 8.66], [3.76, 3.87, 8.66], [0.0, 0.0, 9.04], [7.53, 3.87, 9.04], [7.05, 1.94, 9.02], [0.47, 5.81, 9.01], [6.13, 4.15, 10.36], [6.13, 7.47, 10.36], [1.41, 3.6, 10.36], [1.4, 0.28, 10.36], [3.92, 1.94, 10.22], [3.61, 5.81, 10.23], [5.93, 1.94, 11.44], [1.6, 5.81, 11.45], [5.27, 5.81, 11.93], [2.26, 1.94, 11.93], [7.34, 5.81, 13.02], [0.19, 1.94, 13.02], [5.16, 3.61, 13.08], [5.16, 0.27, 13.08], [2.37, 4.14, 13.08], [2.37, 7.48, 13.08], [0.0, 0.0, 14.47], [0.0, 3.87, 14.47], [3.76, 0.0, 14.47], [3.76, 3.87, 14.47], [3.28, 1.94, 14.47], [4.25, 5.81, 14.47], [2.37, 4.14, 15.86], [2.37, 7.48, 15.86], [5.16, 3.61, 15.86], [5.16, 0.27, 15.86], [0.19, 1.94, 15.92], [7.34, 5.81, 15.92], [2.26, 1.94, 17.0], [5.27, 5.81, 17.0], [1.51, 5.81, 17.52], [6.02, 1.94, 17.52], [3.57, 5.81, 18.6], [3.96, 1.94, 18.6], [1.4, 3.61, 18.66], [1.4, 0.27, 18.66], [6.13, 4.14, 18.66], [6.13, 7.48, 18.66], [3.76, 0.0, 20.05], [3.76, 3.87, 20.05], [0.0, 0.0, 20.05], [0.0, 3.87, 20.05], [7.04, 1.94, 20.05], [0.49, 5.81, 20.05], [6.13, 4.14, 21.44], [6.13, 7.48, 21.44], [1.4, 3.61, 21.44], [1.4, 0.27, 21.44], [3.96, 1.94, 21.5], [3.57, 5.81, 21.5], [6.02, 1.94, 22.59], [1.51, 5.81, 22.59], [5.36, 5.84, 23.08], [2.17, 1.97, 23.08], [7.36, 5.88, 24.38], [0.17, 2.0, 24.38], [4.86, 3.57, 23.87], [5.31, 0.29, 24.34], [2.22, 4.17, 24.34], [2.66, 7.44, 23.87], [7.25, 0.15, 25.95], [0.28, 4.02, 25.95], [3.71, 7.66, 25.45], [3.82, 3.79, 25.45], [3.3, 1.89, 25.48], [4.23, 5.76, 25.48], [2.67, 3.97, 27.1], [2.16, 7.55, 26.65], [5.37, 3.67, 26.65], [4.86, 0.09, 27.09], [0.48, 1.98, 27.44], [7.05, 5.85, 27.44], [2.54, 1.75, 27.84], [4.99, 5.63, 27.84], [0.0, 5.64, 49.39], [1.88, 7.58, 48.44], [0.0, 7.58, 46.93], [1.89, 5.64, 46.9], [7.53, 5.64, 45.37], [1.88, 7.57, 44.55], [0.0, 5.64, 42.51], [1.88, 7.58, 41.64], [0.0, 7.57, 40.08], [1.88, 5.64, 40.04], [0.0, 5.64, 38.48], [1.88, 7.57, 37.61], [0.0, 5.64, 35.57], [1.87, 7.58, 34.7], [0.01, 7.58, 33.1], [1.86, 5.64, 33.1], [7.53, 5.64, 31.46], [1.93, 7.61, 30.57], [3.77, 5.64, 49.39], [5.65, 7.58, 48.44], [3.77, 7.58, 46.93], [5.65, 5.64, 46.9], [3.76, 5.64, 45.37], [5.65, 7.57, 44.55], [3.77, 5.64, 42.51], [5.65, 7.58, 41.64], [3.77, 7.57, 40.08], [5.65, 5.64, 40.04], [3.77, 5.64, 38.48], [5.65, 7.57, 37.61], [3.77, 5.64, 35.57], [5.66, 7.57, 34.7], [3.76, 7.58, 33.17], [5.67, 5.64, 33.12], [3.76, 5.64, 31.65], [5.6, 7.55, 30.59], [0.0, 1.77, 49.39], [1.88, 3.7, 48.44], [0.0, 3.7, 46.93], [1.89, 1.76, 46.9], [7.53, 1.76, 45.37], [1.88, 3.7, 44.55], [0.0, 1.77, 42.51], [1.88, 3.7, 41.64], [0.0, 3.7, 40.08], [1.88, 1.76, 40.04], [0.0, 1.76, 38.48], [1.88, 3.7, 37.61], [0.0, 1.77, 35.57], [1.87, 3.7, 34.7], [7.53, 3.7, 33.1], [1.86, 1.76, 33.12], [0.0, 1.77, 31.47], [1.93, 3.67, 30.59], [3.77, 1.77, 49.39], [5.65, 3.7, 48.44], [3.77, 3.7, 46.93], [5.65, 1.76, 46.9], [3.76, 1.76, 45.37], [5.65, 3.7, 44.55], [3.77, 1.77, 42.51], [5.65, 3.7, 41.64], [3.77, 3.7, 40.08], [5.65, 1.76, 40.04], [3.77, 1.76, 38.48], [5.65, 3.7, 37.61], [3.77, 1.77, 35.57], [5.66, 3.7, 34.7], [3.77, 3.7, 33.17], [5.68, 1.77, 33.1], [3.77, 1.77, 31.65], [5.6, 3.74, 30.57]], "largest_force_eV_per_A": 0.066}, "notes_on_the_results": {"warnings": ["The slab of SmSF carries a field, by which its levels are put 0.17 eV lower at the interface than in its middle. The values are less sure for that.", "In r²SCAN's narrower gaps the two crystals' bands overlap, so charge that passes between them may make the offsets too small."]}, "run_times": ["structure search with the learned potential PET-MAD and D3 (160 atoms): 367 s on 16 vCPUs (AMD EPYC).", "r²SCAN+rVV10 potentials and edges of a bulk crystal in our DFT code, 2 runs (6 to 22 atoms): 4 to 7 s each on 16 vCPUs (AMD EPYC).", "HSE06 band edges of a bulk crystal in our DFT code (22 atoms): 7 s on 60 vCPUs (AMD EPYC).", "HSE06 band edges of a bulk crystal in our DFT code (6 atoms): 72 s on 16 vCPUs (Intel Xeon).", "r²SCAN+rVV10 relaxation of a slab in our DFT code, 3 runs (72 to 160 atoms): 102 to 262 s each on 16 vCPUs (AMD EPYC, Intel Xeon).", "r²SCAN+rVV10 single point of a slab in our DFT code, 3 runs (72 to 160 atoms): 66 to 234 s each on 16 vCPUs (AMD EPYC, Intel Xeon)."]}